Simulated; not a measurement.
{"series": "Crystals of O and Pt", "what_changes": "the composition, and with it the structure", "about": "These values are gathered from the members' own records, and the series may have further members that aren't given here. A pair of members is compared in the methods that have both. The methods disagree on it if two put it in opposite orders, each by more than any stated margin, and it's otherwise too close to tell if one is within that margin. Signs are counted likewise. A percentage is null where the mean size is within the margin. Agreement between methods doesn't show that they're right.", "quantities": [{"quantity": "the static energy of formation from the elements, in eV an atom", "methods_and_checks": ["Plane-wave PAW DFT, with no Hubbard U or spin–orbit coupling. rev-vdW-DF2 made the structures, and the other functionals are single points on those. Each energy had a search for lower electronic states, and is extrapolated to no smearing. optB88-vdW is close kin to rev-vdW-DF2, so their agreement shows little, and RPBE has no dispersion, which leaves layered and molecular crystals strained or unbound. O is counted from the free molecule. This sort of solid hasn't been checked against measurements here."], "members": [{"member": "PtO2 in Pnnm (58)", "rev-vdW-DF2": -0.614, "r²SCAN+rVV10": -0.673, "optB88-vdW": -0.681, "RPBE": -0.293}, {"member": "Pt3O4 in Pm-3n (223)", "rev-vdW-DF2": -0.539, "r²SCAN+rVV10": -0.581, "optB88-vdW": -0.61, "RPBE": -0.293}], "agreement": {"margin": 0.01, "all methods": {"on_each_member's_sign": {"agree": 2, "disagree": 0}, "on_each_pair's_order": {"agree": 0, "disagree": 0, "too_close_to_tell": 1}}, "r²SCAN+rVV10 against rev-vdW-DF2": {"on_each_member's_sign": {"agree": 2, "disagree": 0}, "on_each_pair's_order": {"agree": 1, "disagree": 0}, "mean_difference": -0.0505, "mean_absolute_difference_as_percent_of_the_mean_size": 8.8, "mean_absolute_difference_in_changes_between_members_as_percent_of_their_mean_size": 22.7}, "optB88-vdW against rev-vdW-DF2": {"on_each_member's_sign": {"agree": 2, "disagree": 0}, "on_each_pair's_order": {"agree": 1, "disagree": 0}, "mean_difference": -0.069, "mean_absolute_difference_as_percent_of_the_mean_size": 12.0, "mean_absolute_difference_in_changes_between_members_as_percent_of_their_mean_size": 5.3}, "RPBE against rev-vdW-DF2": {"on_each_member's_sign": {"agree": 2, "disagree": 0}, "on_each_pair's_order": {"agree": 0, "disagree": 0, "too_close_to_tell": 1}, "mean_difference": 0.284, "mean_absolute_difference_as_percent_of_the_mean_size": 49.2, "mean_absolute_difference_in_changes_between_members_as_percent_of_their_mean_size": 100.0}}}]}